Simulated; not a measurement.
{"material": "P6₃/mmc InSe(0001) on I4/mmm Ba₂ZrO₄(001)", "family": "junctions of semiconductors and insulators", "design": {"substrate": "Ba2ZrO4", "film": "InSe", "fit": 1}, "method": "One abrupt interface between two stoichiometric slabs in vacuum, at 0 K, with the film strained to the substrate. Indices are on the axes of each space group's standard setting. Each crystal was relaxed beforehand in r²SCAN+rVV10 in VASP. The learned potential PET-MAD ranked its faces and endings, and with D3 chose the arrangement, and but for magnetic metals and some other magnets set the film's thinning and inner displacements and each slab's far face, which DFT holds as they are. r²SCAN+rVV10 in our DFT code (PAW, 480 eV, dipole correction) relaxed up to 6 Å on each side of the interface, and the same atoms of each slab alone, for up to three pairs of endings. The values are those of the pair with the highest work of separation less the cost of its two cuts, which is the potential's less what the bare slabs gain in DFT. Band edges are those of the unstrained bulk crystals in HSE06, plus any spin–orbit shift from r²SCAN in VASP, lined up by the atoms' potentials in each slab's middle, and followed to the interface along any field there.", "check_against_measurements": {"summary": "The valence offsets were compared with published measurements on 103 pairs, whatever face was measured, and the conduction offsets on 40, many of them derived from measured gaps. They were 0.91 and 0.93 eV off (root mean square). Half of the valence offsets were within 0.38 eV, but 19 missed by over 1 eV, and the worst by 3.9 eV. Sorted afterwards, those with a face that is said to be made neutral by a partly filled plane, or with a warning of a field, did no better than predicting no change, and those with a gap of over 6 eV were about 1.2 eV off. The work and the dipole are unchecked. About a fifth of the library was added after this comparison: most of its magnets, ordered alloys and semimetals, every crystal of over 24 atoms, and those with Pr, Nd or a noble gas.", "properties": {"valence offset": {"bar": "missed, with a mean error in a change of 0.92 eV, against a bar of 0.35 and 1.76 for predicting no change", "least_change_taken_as_resolved": "0.95 eV"}, "conduction offset": {"bar": "missed, with a mean error in a change of 0.70 eV, against a bar of 0.35 and 1.42 for predicting no change", "least_change_taken_as_resolved": "0.95 eV"}}}, "known_limit": "Our DFT code often warns that a k-mesh, which is shifted off Γ, lacks the crystal's symmetry. For 107 bulk crystals with that warning, the HSE06 gaps were within 0.1 eV of VASP's. Its effect on the slabs is untested.", "warnings": ["Nothing tests how far the two crystals would react in time, or whether this interface could be grown. Other faces, endings or oxygen contents can give very different values."], "caution": "Some of these results are doubtful; see the notes after them.", "substrate": {"formula": "Ba2ZrO4", "space_group": "I4/mmm", "lattice_lengths_A": [4.182, 4.182, 13.431], "face": "(001)", "cells_in_the_ending": 1, "outer_planes_before_relaxing": "BaO, ZrO₂ at 2.1 Å", "on_the_relaxed_bare_face": "each element's outermost atom lies at a depth of 0.0 Å for O, 0.1 Å for Ba and 2.1 Å for Zr", "hse06_gap_eV": 4.61, "r2scan_rvv10_gap_without_spin_orbit_coupling_eV": 3.61, "spin_orbit_coupling_included": true, "bare_ionisation_energy_eV": 4.77, "bare_electron_affinity_eV": 0.16}, "film": {"formula": "InSe", "space_group": "P6_3/mmc", "lattice_lengths_A": [4.026, 4.026, 16.911], "face": "(0001)", "cells_in_the_ending": 1, "outer_planes_before_relaxing": "Se, In at 1.3 Å", "on_the_relaxed_bare_face": "each element's outermost atom lies at a depth of 0.0 Å for Se and 1.2 Å for In", "note": "The lattice lengths are the unstrained crystal's, and the bare levels the strained film's.", "hse06_gap_eV": 1.12, "r2scan_rvv10_gap_without_spin_orbit_coupling_eV": 0.81, "spin_orbit_coupling_included": true, "bare_ionisation_energy_eV": 5.71, "bare_electron_affinity_eV": 4.59}, "fit": "6 cells of InSe(0001) on 5 of Ba₂ZrO₄(001), with [11-20] along [010], in 87.4 Å² and 177 atoms; the film is strained by +3.9% and −0.1% in the plane and −1.1% along its normal", "values": {"valence_offset_eV": -0.26, "conduction_offset_eV": -3.75, "work_of_separation_J_per_m2": 0.3, "shortest_distance_across_A": 3.16, "interface_dipole_eV": 0.68, "alignment": "staggered (type II), with the lower conduction edge in InSe and the higher valence edge in Ba₂ZrO₄"}, "standard_errors": {"valence_offset_eV": 0.2, "conduction_offset_eV": 0.2, "interface_dipole_eV": 0.2}, "definitions": {"valence_offset_eV": "The film's valence edge less the substrate's.", "conduction_offset_eV": "The film's conduction edge less the substrate's.", "work_of_separation_J_per_m2": "The energy to part the interface into two relaxed slabs, with the film still strained.", "shortest_distance_across_A": "The shortest distance between an atom of the substrate and one of the film.", "interface_dipole_eV": "How far joining raises the film's levels against the substrate's, from where a common vacuum level puts them.", "standard_errors": "Rough allowances for tied endings, a field in a slab, charge in r²SCAN's bands or a semimetal's gap on the k-mesh. They aren't statistical, and leave out the method's own error."}, "search": ["the learned potential PET-MAD, with D3's dispersion, relaxed 32 placings, and has a work of separation of 0.49 J/m² for this one", "Ba₂ZrO₄ ends, before relaxing and in one cell of its face, in BaO, ZrO₂ at 2.1 Å", "InSe ends, before relaxing and in one cell of its face, in Se, In at 1.3 Å"], "other_endings": [], "bonding": "shortest distance across 3.16 Å (Se–O, the film's atom first); contacts within 1.17 times their covalent radii and 0.7 Å of both atoms' shortest: Se–Ba 5.7 per nm² at 3.44–3.79 Å", "structure": {"cell_A": [[4.182, 0.0, 0.0], [0.0, 20.908, 0.0], [0.0, 0.0, 56.0]], "symbols": "O Ba Zr O O Ba O O Ba Zr O O Ba O O Ba Zr O O Ba O O Ba Zr O O Ba O O Ba Zr O O Ba O O Ba Zr O O Ba O O Ba Zr O O Ba O O Ba Zr O O Ba O O Ba Zr O O Ba O O Ba Zr O O Ba O O Ba Zr O O Ba O O Ba Zr O O Ba O O Ba Zr O O Ba O O Ba Zr O O Ba O O Ba Zr O O Ba O Se In In Se Se In In Se Se In In Se Se In In Se Se In In Se Se In In Se Se In In Se Se In In Se Se In In Se Se In In Se Se In In Se Se In In Se Se In In Se Se In In Se Se In In Se Se In In Se Se In In Se Se In In Se", "substrate_atoms": 105, "positions_from_the_learned_potential_A": [[4.17, 0.0, 6.62], [2.09, 2.09, 6.74], [4.18, 0.0, 8.68], [2.09, 20.91, 8.69], [4.18, 2.09, 8.69], [2.09, 2.09, 10.69], [4.18, 0.01, 10.83], [2.09, 2.09, 13.3], [0.0, 0.0, 13.43], [2.09, 2.09, 15.42], [0.0, 2.09, 15.42], [2.09, 0.0, 15.42], [0.0, 0.0, 17.4], [2.09, 2.09, 17.53], [0.02, 20.89, 19.95], [2.09, 2.09, 20.15], [4.18, 20.9, 22.13], [2.1, 20.89, 22.1], [0.0, 2.09, 22.06], [2.05, 2.07, 24.11], [0.05, 0.05, 24.17], [4.17, 4.19, 6.62], [2.09, 6.28, 6.74], [4.18, 4.18, 8.68], [2.09, 4.18, 8.69], [4.18, 6.27, 8.69], [2.09, 6.27, 10.69], [4.18, 4.19, 10.83], [2.09, 6.27, 13.3], [0.0, 4.18, 13.43], [2.09, 6.27, 15.42], [0.0, 6.27, 15.42], [2.09, 4.18, 15.42], [0.0, 4.18, 17.4], [2.09, 6.27, 17.53], [0.03, 4.21, 19.96], [2.08, 6.27, 20.17], [4.18, 4.18, 22.14], [2.1, 4.19, 22.1], [0.01, 6.27, 22.16], [2.02, 6.26, 24.18], [0.09, 4.14, 24.18], [4.17, 8.37, 6.62], [2.09, 10.46, 6.74], [4.18, 8.37, 8.68], [2.09, 8.36, 8.69], [4.18, 10.46, 8.69], [2.09, 10.45, 10.69], [4.18, 8.37, 10.83], [2.09, 10.45, 13.3], [0.0, 8.36, 13.43], [2.09, 10.45, 15.42], [0.0, 10.45, 15.42], [2.09, 8.36, 15.42], [0.0, 8.36, 17.4], [2.09, 10.45, 17.53], [0.0, 8.36, 19.98], [2.09, 10.45, 20.16], [4.17, 8.36, 22.15], [2.08, 8.35, 22.13], [0.0, 10.45, 22.12], [2.06, 10.42, 24.17], [0.01, 8.4, 24.2], [4.17, 12.55, 6.62], [2.09, 14.64, 6.74], [4.18, 12.55, 8.68], [2.09, 12.54, 8.69], [4.18, 14.64, 8.69], [2.09, 14.64, 10.69], [4.18, 12.55, 10.83], [2.09, 14.64, 13.3], [0.0, 12.54, 13.43], [2.09, 14.64, 15.42], [0.0, 14.64, 15.42], [2.09, 12.54, 15.42], [0.0, 12.54, 17.4], [2.09, 14.64, 17.53], [0.03, 12.54, 19.96], [2.08, 14.63, 20.16], [0.01, 12.54, 22.13], [2.11, 12.53, 22.09], [0.0, 14.63, 22.1], [2.07, 14.61, 24.14], [0.09, 12.6, 24.17], [4.17, 16.73, 6.62], [2.09, 18.82, 6.74], [4.18, 16.73, 8.68], [2.09, 16.72, 8.69], [4.18, 18.82, 8.69], [2.09, 18.82, 10.69], [4.18, 16.73, 10.83], [2.09, 18.82, 13.3], [0.0, 16.73, 13.43], [2.09, 18.82, 15.42], [0.0, 18.82, 15.42], [2.09, 16.73, 15.42], [0.0, 16.73, 17.4], [2.09, 18.82, 17.53], [0.0, 16.73, 19.96], [2.08, 18.81, 20.16], [4.17, 16.72, 22.14], [2.09, 16.72, 22.11], [4.18, 18.81, 22.11], [2.04, 18.78, 24.17], [0.01, 16.76, 24.18], [3.81, 19.26, 49.38], [1.72, 20.39, 48.16], [1.71, 20.39, 45.36], [3.8, 19.26, 44.13], [1.71, 20.38, 41.02], [3.8, 19.25, 39.79], [3.8, 19.24, 36.99], [1.71, 20.37, 35.77], [3.8, 19.26, 32.65], [1.71, 20.38, 31.45], [1.74, 20.35, 28.64], [3.83, 19.22, 27.36], [1.72, 15.78, 49.38], [3.81, 16.91, 48.16], [3.8, 16.91, 45.36], [1.71, 15.78, 44.13], [3.8, 16.9, 41.02], [1.71, 15.77, 39.79], [1.71, 15.76, 36.99], [3.8, 16.89, 35.77], [1.71, 15.77, 32.65], [3.8, 16.9, 31.44], [3.82, 16.87, 28.64], [1.73, 15.73, 27.42], [3.81, 12.29, 49.38], [1.72, 13.42, 48.16], [1.71, 13.42, 45.36], [3.8, 12.29, 44.13], [1.71, 13.41, 41.02], [3.8, 12.28, 39.79], [3.8, 12.27, 36.99], [1.71, 13.4, 35.77], [3.8, 12.29, 32.65], [1.7, 13.41, 31.45], [1.7, 13.33, 28.63], [3.78, 12.25, 27.32], [1.72, 8.81, 49.38], [3.81, 9.94, 48.16], [3.8, 9.94, 45.36], [1.71, 8.81, 44.13], [3.8, 9.93, 41.02], [1.71, 8.8, 39.79], [1.71, 8.79, 36.99], [3.8, 9.92, 35.77], [1.71, 8.8, 32.65], [3.8, 9.93, 31.44], [3.81, 9.93, 28.64], [1.72, 8.8, 27.38], [3.81, 5.32, 49.38], [1.72, 6.45, 48.16], [1.71, 6.45, 45.36], [3.8, 5.32, 44.13], [1.71, 6.44, 41.02], [3.8, 5.31, 39.79], [3.8, 5.3, 36.99], [1.71, 6.43, 35.77], [3.8, 5.32, 32.65], [1.7, 6.45, 31.46], [1.73, 6.46, 28.65], [3.81, 5.35, 27.35], [1.72, 1.84, 49.38], [3.81, 2.97, 48.16], [3.8, 2.97, 45.36], [1.71, 1.84, 44.13], [3.8, 2.96, 41.02], [1.71, 1.83, 39.79], [1.71, 1.82, 36.99], [3.8, 2.95, 35.77], [1.71, 1.83, 32.65], [3.8, 2.97, 31.45], [3.82, 3.02, 28.65], [1.73, 1.84, 27.47]], "relaxed_positions_A": [[4.17, 0.0, 6.62], [2.09, 2.09, 6.74], [4.18, 0.0, 8.68], [2.09, 20.91, 8.69], [4.18, 2.09, 8.69], [2.09, 2.09, 10.69], [4.18, 0.01, 10.83], [2.09, 2.09, 13.3], [0.0, 0.0, 13.43], [2.09, 2.09, 15.42], [0.0, 2.09, 15.42], [2.09, 0.0, 15.42], [0.0, 0.0, 17.4], [2.09, 2.09, 17.53], [0.01, 20.9, 20.0], [2.09, 2.09, 20.14], [4.18, 20.9, 22.15], [2.1, 20.9, 22.14], [0.01, 2.09, 22.12], [2.09, 2.08, 24.08], [0.02, 0.01, 24.21], [4.17, 4.19, 6.62], [2.09, 6.28, 6.74], [4.18, 4.18, 8.68], [2.09, 4.18, 8.69], [4.18, 6.27, 8.69], [2.09, 6.27, 10.69], [4.18, 4.19, 10.83], [2.09, 6.27, 13.3], [0.0, 4.18, 13.43], [2.09, 6.27, 15.42], [0.0, 6.27, 15.42], [2.09, 4.18, 15.42], [0.0, 4.18, 17.4], [2.09, 6.27, 17.53], [0.01, 4.2, 20.01], [2.09, 6.27, 20.15], [4.19, 4.18, 22.15], [2.1, 4.19, 22.14], [0.0, 6.27, 22.17], [2.08, 6.27, 24.13], [0.03, 4.16, 24.21], [4.17, 8.37, 6.62], [2.09, 10.46, 6.74], [4.18, 8.37, 8.68], [2.09, 8.36, 8.69], [4.18, 10.46, 8.69], [2.09, 10.45, 10.69], [4.18, 8.37, 10.83], [2.09, 10.45, 13.3], [0.0, 8.36, 13.43], [2.09, 10.45, 15.42], [0.0, 10.45, 15.42], [2.09, 8.36, 15.42], [0.0, 8.36, 17.4], [2.09, 10.45, 17.53], [-0.0, 8.37, 20.02], [2.09, 10.45, 20.15], [4.18, 8.36, 22.16], [2.09, 8.36, 22.16], [0.01, 10.45, 22.16], [2.08, 10.44, 24.12], [-0.01, 8.36, 24.23], [4.17, 12.55, 6.62], [2.09, 14.64, 6.74], [4.18, 12.55, 8.68], [2.09, 12.54, 8.69], [4.18, 14.64, 8.69], [2.09, 14.64, 10.69], [4.18, 12.55, 10.83], [2.09, 14.64, 13.3], [0.0, 12.54, 13.43], [2.09, 14.64, 15.42], [0.0, 14.64, 15.42], [2.09, 12.54, 15.42], [0.0, 12.54, 17.4], [2.09, 14.64, 17.53], [0.02, 12.54, 20.01], [2.09, 14.64, 20.14], [0.01, 12.54, 22.14], [2.1, 12.54, 22.14], [0.01, 14.63, 22.14], [2.09, 14.63, 24.1], [0.05, 12.56, 24.21], [4.17, 16.73, 6.62], [2.09, 18.82, 6.74], [4.18, 16.73, 8.68], [2.09, 16.72, 8.69], [4.18, 18.82, 8.69], [2.09, 18.82, 10.69], [4.18, 16.73, 10.83], [2.09, 18.82, 13.3], [0.0, 16.73, 13.43], [2.09, 18.82, 15.42], [0.0, 18.82, 15.42], [2.09, 16.73, 15.42], [0.0, 16.73, 17.4], [2.09, 18.82, 17.53], [-0.0, 16.72, 20.01], [2.09, 18.82, 20.14], [4.18, 16.73, 22.15], [2.09, 16.72, 22.15], [4.18, 18.81, 22.14], [2.07, 18.81, 24.12], [-0.0, 16.74, 24.22], [3.81, 19.25, 49.37], [1.72, 20.38, 48.14], [1.71, 20.38, 45.34], [3.8, 19.25, 44.12], [1.71, 20.37, 41.0], [3.8, 19.24, 39.78], [3.8, 19.23, 36.98], [1.71, 20.36, 35.75], [3.8, 19.25, 32.64], [1.71, 20.37, 31.43], [1.72, 20.35, 28.63], [3.81, 19.24, 27.37], [1.72, 15.76, 49.37], [3.81, 16.9, 48.14], [3.8, 16.9, 45.34], [1.71, 15.77, 44.12], [3.8, 16.89, 41.0], [1.71, 15.76, 39.78], [1.71, 15.75, 36.98], [3.8, 16.88, 35.75], [1.71, 15.76, 32.64], [3.8, 16.88, 31.41], [3.79, 16.88, 28.62], [1.71, 15.74, 27.43], [3.81, 12.28, 49.37], [1.72, 13.41, 48.14], [1.71, 13.41, 45.34], [3.8, 12.28, 44.12], [1.71, 13.4, 41.0], [3.8, 12.27, 39.78], [3.8, 12.26, 36.98], [1.71, 13.39, 35.75], [3.8, 12.28, 32.64], [1.7, 13.4, 31.42], [1.71, 13.34, 28.63], [3.79, 12.27, 27.33], [1.72, 8.8, 49.37], [3.81, 9.93, 48.14], [3.8, 9.93, 45.34], [1.71, 8.8, 44.12], [3.8, 9.92, 41.0], [1.71, 8.79, 39.78], [1.71, 8.78, 36.98], [3.8, 9.91, 35.75], [1.71, 8.79, 32.64], [3.8, 9.92, 31.41], [3.79, 9.94, 28.62], [1.71, 8.8, 27.39], [3.81, 5.31, 49.37], [1.72, 6.44, 48.14], [1.71, 6.44, 45.34], [3.8, 5.31, 44.12], [1.71, 6.43, 41.0], [3.8, 5.3, 39.78], [3.8, 5.29, 36.98], [1.71, 6.42, 35.75], [3.8, 5.31, 32.64], [1.71, 6.44, 31.43], [1.72, 6.46, 28.64], [3.8, 5.34, 27.37], [1.72, 1.83, 49.37], [3.81, 2.96, 48.14], [3.8, 2.96, 45.34], [1.71, 1.83, 44.12], [3.8, 2.95, 41.0], [1.71, 1.82, 39.78], [1.71, 1.81, 36.98], [3.8, 2.94, 35.75], [1.71, 1.82, 32.64], [3.8, 2.96, 31.43], [3.79, 3.02, 28.64], [1.7, 1.83, 27.48]], "largest_force_eV_per_A": 0.04}, "notes_on_the_results": {"warnings": ["In r²SCAN's narrower gaps the two crystals' bands overlap, so charge that passes between them may make the offsets too small."]}, "run_times": ["structure search with the learned potential PET-MAD and D3 (177 atoms): 237 s on 16 vCPUs (AMD EPYC).", "r²SCAN+rVV10 potentials and edges of a bulk crystal in our DFT code, 2 runs (7 to 8 atoms): 8 s each on 16 vCPUs (AMD EPYC, Intel Xeon).", "HSE06 band edges of a bulk crystal in our DFT code, 2 runs (7 to 8 atoms): 9 to 14 s each on 16 vCPUs (AMD EPYC, Intel Xeon).", "r²SCAN+rVV10 relaxation of a slab in our DFT code, 3 runs (72 to 177 atoms): 111 to 1,744 s each on 16 vCPUs (AMD EPYC, Intel Xeon).", "r²SCAN+rVV10 single point of a slab in our DFT code (177 atoms): 387 s on 60 vCPUs (Intel Xeon).", "r²SCAN+rVV10 single point of a slab in our DFT code, 2 runs (72 to 105 atoms): 68 to 130 s each on 16 vCPUs (AMD EPYC, Intel Xeon)."]}